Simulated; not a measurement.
{"material": "P6₃/mmc MoS₂(0001) on P2₁/c XeF₄(10-2)", "family": "junctions of semiconductors and insulators", "design": {"substrate": "XeF4", "film": "MoS2", "fit": 1}, "method": "One abrupt interface between two stoichiometric slabs in vacuum, at 0 K, with the film strained to the substrate. Indices are on the axes of each space group's standard setting. Each crystal was relaxed beforehand in r²SCAN+rVV10 in VASP. The learned potential PET-MAD ranked its faces and endings, and with D3 chose the arrangement, and but for magnetic metals and some other magnets set the film's thinning and inner displacements and each slab's far face, which DFT holds as they are. r²SCAN+rVV10 in our DFT code (PAW, 480 eV, dipole correction) relaxed up to 6 Å on each side of the interface, and the same atoms of each slab alone, for up to three pairs of endings. The values are those of the pair with the highest work of separation less the cost of its two cuts, which is the potential's less what the bare slabs gain in DFT. Band edges are those of the unstrained bulk crystals in HSE06, plus any spin–orbit shift from r²SCAN in VASP, lined up by the atoms' potentials in each slab's middle, and followed to the interface along any field there.", "check_against_measurements": {"summary": "The valence offsets were compared with published measurements on 103 pairs, whatever face was measured, and the conduction offsets on 40, many of them derived from measured gaps. They were 0.91 and 0.93 eV off (root mean square). Half of the valence offsets were within 0.38 eV, but 19 missed by over 1 eV, and the worst by 3.9 eV. Sorted afterwards, those with a face that is said to be made neutral by a partly filled plane, or with a warning of a field, did no better than predicting no change, and those with a gap of over 6 eV were about 1.2 eV off. The work and the dipole are unchecked. About a fifth of the library was added after this comparison: most of its magnets, ordered alloys and semimetals, every crystal of over 24 atoms, and those with Pr, Nd or a noble gas.", "properties": {"valence offset": {"bar": "missed, with a mean error in a change of 0.92 eV, against a bar of 0.35 and 1.76 for predicting no change", "least_change_taken_as_resolved": "0.95 eV"}, "conduction offset": {"bar": "missed, with a mean error in a change of 0.70 eV, against a bar of 0.35 and 1.42 for predicting no change", "least_change_taken_as_resolved": "0.95 eV"}}}, "warnings": ["Nothing tests how far the two crystals would react in time, or whether this interface could be grown. Other faces, endings or oxygen contents can give very different values."], "substrate": {"formula": "XeF4", "space_group": "P2_1/c", "lattice_lengths_A": [4.811, 5.646, 6.76], "face": "(10-2)", "cells_in_the_ending": 1, "outer_planes_before_relaxing": "F₂, F₂ at 1.4 Å, Xe₂ at 1.9 Å, F₂ at 2.3 Å", "on_the_relaxed_bare_face": "each element's outermost atom lies at a depth of 0.0 Å for F and 1.9 Å for Xe", "hse06_gap_eV": 4.65, "r2scan_rvv10_gap_without_spin_orbit_coupling_eV": 3.49, "spin_orbit_coupling_included": true, "bare_ionisation_energy_eV": 9.93, "bare_electron_affinity_eV": 5.28}, "film": {"formula": "MoS2", "space_group": "P6_3/mmc", "lattice_lengths_A": [3.175, 3.175, 12.402], "face": "(0001)", "cells_in_the_ending": 1, "outer_planes_before_relaxing": "S, Mo at 1.6 Å", "on_the_relaxed_bare_face": "each element's outermost atom lies at a depth of 0.0 Å for S and 1.5 Å for Mo", "note": "The lattice lengths are the unstrained crystal's, and the bare levels the strained film's.", "hse06_gap_eV": 1.45, "r2scan_rvv10_gap_without_spin_orbit_coupling_eV": 1.01, "spin_orbit_coupling_included": true, "bare_ionisation_energy_eV": 5.87, "bare_electron_affinity_eV": 4.42}, "fit": "10 cells of MoS₂(0001) on 2 of XeF₄(10-2), with [1-100] along [010], in 92.4 Å² and 240 atoms; the film is strained by +3.1% and +2.7% in the plane and −1.0% along its normal", "values": {"valence_offset_eV": 3.91, "conduction_offset_eV": 0.7, "work_of_separation_J_per_m2": 0.16, "shortest_distance_across_A": 3.0, "interface_dipole_eV": -0.15, "alignment": "staggered (type II), with the lower conduction edge in XeF₄ and the higher valence edge in MoS₂"}, "standard_errors": {}, "definitions": {"valence_offset_eV": "The film's valence edge less the substrate's.", "conduction_offset_eV": "The film's conduction edge less the substrate's.", "work_of_separation_J_per_m2": "The energy to part the interface into two relaxed slabs, with the film still strained.", "shortest_distance_across_A": "The shortest distance between an atom of the substrate and one of the film.", "interface_dipole_eV": "How far joining raises the film's levels against the substrate's, from where a common vacuum level puts them."}, "search": ["the learned potential PET-MAD, with D3's dispersion, relaxed 32 placings, and has a work of separation of 0.34 J/m² for this one", "XeF₄ ends, before relaxing and in one cell of its face, in F₂, F₂ at 1.4 Å, Xe₂ at 1.9 Å, F₂ at 2.3 Å", "MoS₂ ends, before relaxing and in one cell of its face, in S, Mo at 1.6 Å"], "other_endings": [], "bonding": "shortest distance across 3.00 Å (S–F, the film's atom first); contacts within 1.17 times their covalent radii and 0.7 Å of both atoms' shortest: none", "structure": {"cell_A": [[5.646, 0.0, 0.0], [0.0, 16.366, 0.0], [0.0, 0.0, 57.6]], "symbols": "F F F F Xe Xe F F F F F F F F Xe Xe F F F F F F F F Xe Xe F F F F F F F F Xe Xe F F F F F F F F Xe Xe F F F F F F F F Xe Xe F F F F F F F F Xe Xe F F F F F F F F Xe Xe F F F F F F F F Xe Xe F F F F F F F F Xe Xe F F F F F F F F Xe Xe F F F F F F F F Xe Xe F F F F S Mo S S Mo S S Mo S S Mo S S Mo S S Mo S S Mo S S Mo S S Mo S S Mo S S Mo S S Mo S S Mo S S Mo S S Mo S S Mo S S Mo S S Mo S S Mo S S Mo S S Mo S S Mo S S Mo S S Mo S S Mo S S Mo S S Mo S S Mo S S Mo S S Mo S S Mo S S Mo S S Mo S S Mo S S Mo S S Mo S S Mo S S Mo S S Mo S S Mo S", "substrate_atoms": 120, "positions_from_the_learned_potential_A": [[2.79, 3.12, 6.58], [5.57, 7.16, 6.56], [4.87, 4.94, 8.09], [3.55, 0.88, 8.06], [2.78, 2.65, 8.48], [5.63, 6.73, 8.47], [0.73, 0.34, 8.84], [2.03, 4.43, 8.89], [2.9, 6.92, 9.99], [5.54, 2.8, 9.99], [2.75, 2.18, 10.41], [0.06, 6.29, 10.41], [4.85, 0.58, 11.52], [3.62, 4.68, 11.51], [2.81, 6.43, 11.92], [5.65, 2.34, 11.92], [0.8, 4.1, 12.31], [2.0, 0.0, 12.32], [2.94, 2.45, 13.41], [5.53, 6.54, 13.41], [2.71, 5.93, 13.84], [0.11, 1.84, 13.84], [4.75, 4.24, 14.82], [3.72, 0.15, 14.82], [2.82, 1.84, 15.29], [0.0, 5.93, 15.29], [0.89, 7.62, 15.76], [1.93, 3.53, 15.76], [2.94, 5.93, 16.74], [5.53, 1.84, 16.74], [2.71, 1.23, 17.16], [0.11, 5.32, 17.16], [4.75, 7.72, 18.14], [3.72, 3.62, 18.14], [2.82, 5.32, 18.61], [0.0, 1.23, 18.61], [0.89, 2.92, 19.08], [1.93, 7.01, 19.08], [2.94, 1.22, 20.06], [5.53, 5.31, 20.06], [2.71, 4.71, 20.48], [0.11, 0.62, 20.48], [4.81, 3.06, 21.56], [3.69, 7.15, 21.53], [2.81, 0.69, 21.96], [0.01, 4.8, 21.96], [0.85, 6.54, 22.39], [1.94, 2.41, 22.4], [2.89, 4.92, 23.48], [5.57, 0.74, 23.44], [2.7, 0.16, 23.89], [0.15, 4.28, 23.89], [4.79, 6.65, 24.82], [3.77, 2.6, 24.71], [2.93, 4.27, 25.33], [5.59, 0.26, 25.35], [0.83, 1.98, 25.85], [2.06, 5.93, 26.02], [3.09, 3.56, 27.2], [0.07, 7.69, 27.21], [2.79, 11.3, 6.58], [5.57, 15.34, 6.56], [4.87, 13.12, 8.09], [3.55, 9.06, 8.06], [2.78, 10.83, 8.48], [5.63, 14.91, 8.47], [0.73, 8.52, 8.84], [2.03, 12.61, 8.89], [2.9, 15.1, 9.99], [5.54, 10.98, 9.99], [2.75, 10.36, 10.41], [0.06, 14.47, 10.41], [4.85, 8.76, 11.52], [3.62, 12.86, 11.51], [2.81, 14.61, 11.92], [5.65, 10.52, 11.92], [0.8, 12.28, 12.31], [2.0, 8.19, 12.32], [2.94, 10.63, 13.41], [5.53, 14.72, 13.41], [2.71, 14.12, 13.84], [0.11, 10.03, 13.84], [4.75, 12.42, 14.82], [3.72, 8.33, 14.82], [2.82, 10.02, 15.29], [0.0, 14.11, 15.29], [0.89, 15.81, 15.76], [1.93, 11.72, 15.76], [2.94, 14.11, 16.74], [5.53, 10.02, 16.74], [2.71, 9.41, 17.16], [0.11, 13.5, 17.16], [4.75, 15.9, 18.14], [3.72, 11.81, 18.14], [2.82, 13.5, 18.61], [0.0, 9.41, 18.61], [0.89, 11.1, 19.08], [1.93, 15.19, 19.08], [2.94, 9.41, 20.06], [5.53, 13.5, 20.06], [2.71, 12.89, 20.48], [0.11, 8.8, 20.48], [4.8, 11.23, 21.53], [3.69, 15.33, 21.56], [2.82, 8.87, 21.96], [5.65, 12.96, 21.96], [0.85, 14.68, 22.43], [1.97, 10.6, 22.42], [2.94, 13.04, 23.52], [5.52, 9.01, 23.47], [2.7, 8.33, 23.88], [0.11, 12.43, 23.89], [4.74, 14.88, 24.97], [3.67, 10.74, 24.97], [2.79, 12.46, 25.39], [5.63, 8.37, 25.32], [0.84, 10.08, 25.9], [1.91, 14.18, 25.9], [2.62, 11.87, 27.3], [5.54, 16.13, 27.29], [0.54, 2.03, 51.04], [1.48, 0.39, 49.51], [0.54, 2.03, 47.97], [1.48, 0.39, 44.94], [0.54, 2.02, 43.41], [1.48, 0.39, 41.87], [0.55, 2.03, 38.8], [1.49, 0.39, 37.27], [0.55, 2.03, 35.74], [1.49, 0.4, 32.7], [0.55, 2.03, 31.16], [1.5, 0.39, 29.65], [0.54, 5.3, 51.04], [1.48, 3.66, 49.51], [0.54, 5.3, 47.97], [1.48, 3.66, 44.94], [0.54, 5.3, 43.41], [1.48, 3.66, 41.87], [0.55, 5.3, 38.8], [1.49, 3.67, 37.27], [0.55, 5.3, 35.74], [1.49, 3.67, 32.68], [0.55, 5.3, 31.15], [1.48, 3.66, 29.63], [3.36, 3.66, 51.04], [4.3, 2.03, 49.51], [3.36, 3.66, 47.97], [4.3, 2.02, 44.94], [3.36, 3.66, 43.41], [4.3, 2.02, 41.87], [3.37, 3.66, 38.8], [4.31, 2.03, 37.27], [3.37, 3.66, 35.74], [4.32, 2.04, 32.69], [3.38, 3.66, 31.15], [4.32, 2.02, 29.63], [0.54, 8.57, 51.04], [1.48, 6.94, 49.51], [0.54, 8.57, 47.97], [1.48, 6.93, 44.94], [0.54, 8.57, 43.41], [1.48, 6.93, 41.87], [0.55, 8.57, 38.8], [1.49, 6.94, 37.27], [0.55, 8.57, 35.74], [1.49, 6.94, 32.69], [0.55, 8.57, 31.16], [1.5, 6.94, 29.63], [3.36, 6.94, 51.04], [4.3, 5.3, 49.51], [3.36, 6.94, 47.97], [4.3, 5.3, 44.94], [3.36, 6.93, 43.41], [4.3, 5.3, 41.87], [3.37, 6.94, 38.8], [4.31, 5.3, 37.27], [3.37, 6.94, 35.74], [4.32, 5.3, 32.68], [3.38, 6.94, 31.16], [4.32, 5.3, 29.62], [0.54, 11.85, 51.04], [1.48, 10.21, 49.51], [0.54, 11.85, 47.97], [1.48, 10.21, 44.94], [0.54, 11.84, 43.41], [1.48, 10.21, 41.87], [0.55, 11.85, 38.8], [1.49, 10.21, 37.27], [0.55, 11.85, 35.74], [1.49, 10.21, 32.7], [0.56, 11.85, 31.18], [1.49, 10.21, 29.64], [3.36, 10.21, 51.04], [4.3, 8.57, 49.51], [3.36, 10.21, 47.97], [4.3, 8.57, 44.94], [3.36, 10.21, 43.41], [4.3, 8.57, 41.87], [3.37, 10.21, 38.8], [4.31, 8.57, 37.27], [3.37, 10.21, 35.74], [4.31, 8.57, 32.7], [3.38, 10.21, 31.17], [4.31, 8.59, 29.64], [0.54, 15.12, 51.04], [1.48, 13.48, 49.51], [0.54, 15.12, 47.97], [1.48, 13.48, 44.94], [0.54, 15.12, 43.41], [1.48, 13.48, 41.87], [0.55, 15.12, 38.8], [1.49, 13.48, 37.27], [0.55, 15.12, 35.74], [1.49, 13.49, 32.71], [0.56, 15.12, 31.18], [1.49, 13.49, 29.65], [3.36, 13.48, 51.04], [4.3, 11.85, 49.51], [3.36, 13.48, 47.97], [4.3, 11.84, 44.94], [3.36, 13.48, 43.41], [4.3, 11.84, 41.87], [3.37, 13.48, 38.8], [4.31, 11.85, 37.27], [3.37, 13.48, 35.74], [4.32, 11.85, 32.71], [3.38, 13.48, 31.18], [4.33, 11.85, 29.66], [3.36, 0.39, 51.04], [4.3, 15.12, 49.51], [3.36, 0.39, 47.97], [4.3, 15.12, 44.94], [3.36, 0.39, 43.41], [4.3, 15.12, 41.87], [3.37, 0.39, 38.8], [4.31, 15.12, 37.27], [3.37, 0.39, 35.74], [4.32, 15.13, 32.71], [3.38, 0.39, 31.17], [4.31, 15.11, 29.66]], "relaxed_positions_A": [[2.79, 3.12, 6.58], [5.57, 7.16, 6.56], [4.87, 4.94, 8.09], [3.55, 0.88, 8.06], [2.78, 2.65, 8.48], [5.63, 6.73, 8.47], [0.73, 0.34, 8.84], [2.03, 4.43, 8.89], [2.9, 6.92, 9.99], [5.54, 2.8, 9.99], [2.75, 2.18, 10.41], [0.06, 6.29, 10.41], [4.85, 0.58, 11.52], [3.62, 4.68, 11.51], [2.81, 6.43, 11.92], [5.65, 2.34, 11.92], [0.8, 4.1, 12.31], [2.0, 0.0, 12.32], [2.94, 2.45, 13.41], [5.53, 6.54, 13.41], [2.71, 5.93, 13.84], [0.11, 1.84, 13.84], [4.75, 4.24, 14.82], [3.72, 0.15, 14.82], [2.82, 1.84, 15.29], [0.0, 5.93, 15.29], [0.89, 7.62, 15.76], [1.93, 3.53, 15.76], [2.94, 5.93, 16.74], [5.53, 1.84, 16.74], [2.71, 1.23, 17.16], [0.11, 5.32, 17.16], [4.75, 7.72, 18.14], [3.72, 3.62, 18.14], [2.82, 5.32, 18.61], [0.0, 1.23, 18.61], [0.89, 2.92, 19.08], [1.93, 7.01, 19.08], [2.94, 1.22, 20.06], [5.53, 5.31, 20.06], [2.71, 4.71, 20.48], [0.11, 0.62, 20.48], [4.79, 3.06, 21.49], [3.69, 7.14, 21.48], [2.81, 0.65, 21.93], [0.01, 4.76, 21.94], [0.86, 6.48, 22.36], [1.94, 2.36, 22.36], [2.9, 4.82, 23.42], [5.57, 0.67, 23.4], [2.69, 0.08, 23.82], [0.14, 4.18, 23.82], [4.84, 6.54, 24.74], [3.68, 2.46, 24.65], [2.94, 4.16, 25.28], [5.61, 0.12, 25.3], [0.79, 1.83, 25.78], [2.16, 5.84, 25.94], [3.05, 3.43, 27.09], [0.05, 7.56, 27.12], [2.79, 11.3, 6.58], [5.57, 15.34, 6.56], [4.87, 13.12, 8.09], [3.55, 9.06, 8.06], [2.78, 10.83, 8.48], [5.63, 14.91, 8.47], [0.73, 8.52, 8.84], [2.03, 12.61, 8.89], [2.9, 15.1, 9.99], [5.54, 10.98, 9.99], [2.75, 10.36, 10.41], [0.06, 14.47, 10.41], [4.85, 8.76, 11.52], [3.62, 12.86, 11.51], [2.81, 14.61, 11.92], [5.65, 10.52, 11.92], [0.8, 12.28, 12.31], [2.0, 8.19, 12.32], [2.94, 10.63, 13.41], [5.53, 14.72, 13.41], [2.71, 14.12, 13.84], [0.11, 10.03, 13.84], [4.75, 12.42, 14.82], [3.72, 8.33, 14.82], [2.82, 10.02, 15.29], [0.0, 14.11, 15.29], [0.89, 15.81, 15.76], [1.93, 11.72, 15.76], [2.94, 14.11, 16.74], [5.53, 10.02, 16.74], [2.71, 9.41, 17.16], [0.11, 13.5, 17.16], [4.75, 15.9, 18.14], [3.72, 11.81, 18.14], [2.82, 13.5, 18.61], [0.0, 9.41, 18.61], [0.89, 11.1, 19.08], [1.93, 15.19, 19.08], [2.94, 9.41, 20.06], [5.53, 13.5, 20.06], [2.71, 12.89, 20.48], [0.11, 8.8, 20.48], [4.78, 11.21, 21.47], [3.68, 15.32, 21.48], [2.83, 8.84, 21.94], [5.64, 12.91, 21.93], [0.86, 14.62, 22.38], [1.99, 10.56, 22.39], [2.93, 12.96, 23.42], [5.55, 8.91, 23.45], [2.73, 8.27, 23.82], [0.1, 12.34, 23.81], [4.81, 14.74, 24.84], [3.62, 10.64, 24.86], [2.79, 12.37, 25.29], [5.63, 8.24, 25.3], [0.8, 9.93, 25.9], [1.94, 14.07, 25.77], [2.63, 11.78, 27.14], [5.62, 15.93, 27.16], [0.55, 2.03, 51.15], [1.49, 0.39, 49.62], [0.55, 2.03, 48.09], [1.48, 0.39, 45.05], [0.55, 2.02, 43.52], [1.48, 0.39, 41.99], [0.55, 2.03, 38.91], [1.5, 0.39, 37.38], [0.56, 2.03, 35.85], [1.49, 0.4, 32.78], [0.55, 2.03, 31.25], [1.5, 0.4, 29.73], [0.55, 5.3, 51.15], [1.49, 3.66, 49.62], [0.55, 5.3, 48.09], [1.48, 3.66, 45.05], [0.55, 5.3, 43.52], [1.48, 3.66, 41.99], [0.55, 5.3, 38.91], [1.5, 3.67, 37.38], [0.56, 5.3, 35.85], [1.49, 3.67, 32.77], [0.55, 5.3, 31.25], [1.48, 3.67, 29.72], [3.37, 3.66, 51.15], [4.31, 2.03, 49.62], [3.37, 3.66, 48.09], [4.31, 2.02, 45.05], [3.37, 3.66, 43.52], [4.31, 2.02, 41.99], [3.38, 3.66, 38.91], [4.32, 2.03, 37.38], [3.38, 3.66, 35.85], [4.31, 2.04, 32.77], [3.37, 3.67, 31.24], [4.31, 2.03, 29.72], [0.55, 8.57, 51.15], [1.49, 6.94, 49.62], [0.55, 8.57, 48.09], [1.48, 6.93, 45.05], [0.55, 8.57, 43.52], [1.48, 6.93, 41.99], [0.55, 8.57, 38.91], [1.5, 6.94, 37.38], [0.56, 8.57, 35.85], [1.49, 6.94, 32.77], [0.55, 8.58, 31.24], [1.49, 6.94, 29.72], [3.37, 6.94, 51.15], [4.31, 5.3, 49.62], [3.37, 6.94, 48.09], [4.31, 5.3, 45.05], [3.37, 6.93, 43.52], [4.31, 5.3, 41.99], [3.38, 6.94, 38.91], [4.32, 5.3, 37.38], [3.38, 6.94, 35.85], [4.31, 5.3, 32.77], [3.37, 6.94, 31.25], [4.31, 5.31, 29.71], [0.55, 11.85, 51.15], [1.49, 10.21, 49.62], [0.55, 11.85, 48.09], [1.48, 10.21, 45.05], [0.55, 11.84, 43.52], [1.48, 10.21, 41.99], [0.55, 11.85, 38.91], [1.5, 10.21, 37.38], [0.56, 11.85, 35.85], [1.49, 10.21, 32.78], [0.55, 11.85, 31.25], [1.49, 10.21, 29.72], [3.37, 10.21, 51.15], [4.31, 8.57, 49.62], [3.37, 10.21, 48.09], [4.31, 8.57, 45.05], [3.37, 10.21, 43.52], [4.31, 8.57, 41.99], [3.38, 10.21, 38.91], [4.32, 8.57, 37.38], [3.38, 10.21, 35.85], [4.31, 8.58, 32.77], [3.37, 10.21, 31.25], [4.31, 8.58, 29.72], [0.55, 15.12, 51.15], [1.49, 13.48, 49.62], [0.55, 15.12, 48.09], [1.48, 13.48, 45.05], [0.55, 15.12, 43.52], [1.48, 13.48, 41.99], [0.55, 15.12, 38.91], [1.5, 13.48, 37.38], [0.56, 15.12, 35.85], [1.49, 13.49, 32.78], [0.55, 15.12, 31.25], [1.49, 13.49, 29.72], [3.37, 13.48, 51.15], [4.31, 11.85, 49.62], [3.37, 13.48, 48.09], [4.31, 11.84, 45.05], [3.37, 13.48, 43.52], [4.31, 11.84, 41.99], [3.38, 13.48, 38.91], [4.32, 11.85, 37.38], [3.38, 13.48, 35.85], [4.31, 11.85, 32.78], [3.37, 13.49, 31.25], [4.32, 11.85, 29.73], [3.37, 0.39, 51.15], [4.31, 15.12, 49.62], [3.37, 0.39, 48.09], [4.31, 15.12, 45.05], [3.37, 0.39, 43.52], [4.31, 15.12, 41.99], [3.38, 0.39, 38.91], [4.32, 15.12, 37.38], [3.38, 0.39, 35.85], [4.31, 15.12, 32.78], [3.37, 0.39, 31.25], [4.31, 15.12, 29.73]], "largest_force_eV_per_A": 0.173}, "run_times": ["structure search with the learned potential PET-MAD and D3 (240 atoms): 496 s on 16 vCPUs (Intel Xeon).", "r²SCAN+rVV10 potentials and edges of a bulk crystal in our DFT code, 2 runs (6 to 10 atoms): 5 to 11 s each on 16 vCPUs (AMD EPYC, Intel Xeon).", "HSE06 band edges of a bulk crystal in our DFT code, 2 runs (6 to 10 atoms): 6 to 10 s each on 16 vCPUs (AMD EPYC).", "r²SCAN+rVV10 relaxation of a slab in our DFT code, 3 runs (120 to 240 atoms): 149 to 2,453 s each on 16 vCPUs (AMD EPYC).", "r²SCAN+rVV10 single point of a slab in our DFT code, 3 runs (120 to 240 atoms): 92 to 490 s each on 16 vCPUs (AMD EPYC, Intel Xeon)."]}